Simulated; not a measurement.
{"material": "Fdd2 Sr₃As₄(110) on I4mm Pb₂ZrTiO₆(110) [perovskite (100)]", "family": "junctions of semiconductors and insulators", "design": {"substrate": "Pb2ZrTiO6", "film": "Sr3As4", "fit": 1}, "method": "One abrupt interface between two stoichiometric slabs in vacuum, at 0 K, with the film strained to the substrate. Indices are on the axes of each space group's standard setting. Each crystal was relaxed beforehand in r²SCAN+rVV10 in VASP. The learned potential PET-MAD ranked its faces and endings, and with D3 chose the arrangement, and but for magnetic metals and some other magnets set the film's thinning and inner displacements and each slab's far face, which DFT holds as they are. r²SCAN+rVV10 in our DFT code (PAW, 480 eV, dipole correction) relaxed up to 6 Å on each side of the interface, and the same atoms of each slab alone, for up to three pairs of endings. The values are those of the pair with the highest work of separation less the cost of its two cuts, which is the potential's less what the bare slabs gain in DFT. Band edges are those of the unstrained bulk crystals in HSE06, plus any spin–orbit shift, lined up by the atoms' potentials in each slab's middle, and followed to the interface along any field there. The spin–orbit shifts of Pb₂ZrTiO₆ are HSE06's own, on that build. They're how far the whole zone's edges move, against the mean potential, when the coupling is turned on. The spin–orbit shifts of Sr₃As₄ are from r²SCAN in VASP.", "check_against_measurements": {"summary": "The valence offsets were compared with published measurements on 103 pairs, whatever face was measured, and the conduction offsets on 40, many of them derived from measured gaps. They were 0.91 and 0.93 eV off (root mean square). Half of the valence offsets were within 0.38 eV, but 19 missed by over 1 eV, and the worst by 3.9 eV. Sorted afterwards, those with a face that is said to be made neutral by a partly filled plane, or with a warning of a field, did no better than predicting no change, and those with a gap of over 6 eV were about 1.2 eV off. The work and the dipole are unchecked. About a fifth of the library was added after this comparison: most of its magnets, ordered alloys and semimetals, every crystal of over 24 atoms, and those with Pr, Nd or a noble gas.", "properties": {"valence offset": {"bar": "missed, with a mean error in a change of 0.92 eV, against a bar of 0.35 and 1.76 for predicting no change", "least_change_taken_as_resolved": "0.95 eV"}, "conduction offset": {"bar": "missed, with a mean error in a change of 0.70 eV, against a bar of 0.35 and 1.42 for predicting no change", "least_change_taken_as_resolved": "0.95 eV"}}}, "known_limit": "Our DFT code often warns that a k-mesh, which is shifted off Γ, lacks the crystal's symmetry. For 107 bulk crystals with that warning, the HSE06 gaps were within 0.1 eV of VASP's. Its effect on the slabs is untested.", "warnings": ["Pb₂ZrTiO₆ is a small ordered cell, which stands for a crystal whose mixed atoms are usually disordered. Its gap and band edges may differ from a random one's by a few tenths of an eV.", "Nothing tests how far the two crystals would react in time, or whether this interface could be grown. Other faces, endings or oxygen contents can give very different values."], "caution": "Some of these results are doubtful; see the notes after them.", "substrate": {"formula": "Pb2ZrTiO6", "space_group": "I4mm", "lattice_lengths_A": [5.683, 5.683, 8.287], "face": "(110)", "cells_in_the_ending": 1, "outer_planes_before_relaxing": "ZrTiO₄, Pb₂O₂ at 2.0 Å", "on_the_relaxed_bare_face": "each element's outermost atom lies at a depth of 0.0 Å for O, 0.2 Å for Zr, 0.3 Å for Ti and 1.6 Å for Pb", "hse06_gap_eV": 3.11, "r2scan_rvv10_gap_without_spin_orbit_coupling_eV": 2.58, "spin_orbit_coupling_included": true, "bare_ionisation_energy_eV": 6.0, "bare_electron_affinity_eV": 2.89}, "film": {"formula": "Sr3As4", "space_group": "Fdd2", "lattice_lengths_A": [14.872, 17.891, 5.984], "face": "(110)", "cells_in_the_ending": 1, "outer_planes_before_relaxing": "As, Sr₂ at 0.9 Å, As₃ at 1.8 Å, Sr₂ at 2.8 Å (the cut goes through a plane of As₂, and leaves it partly filled, with As)", "on_the_relaxed_bare_face": "each element's outermost atom lies at a depth of 0.0 Å for As and 0.8 Å for Sr", "note": "The lattice lengths are the unstrained crystal's, and the bare levels the strained film's.", "hse06_gap_eV": 1.12, "r2scan_rvv10_gap_without_spin_orbit_coupling_eV": 0.83, "spin_orbit_coupling_included": true, "bare_ionisation_energy_eV": 4.0, "bare_electron_affinity_eV": 2.88}, "fit": "1 cell of Sr₃As₄(110) on 2 of Pb₂ZrTiO₆(110), with [001] along [1-11], in 66.6 Å² and 156 atoms; the film is strained by −0.1% and −4.2% in the plane and +1.7% along its normal", "values": {"valence_offset_eV": 2.26, "conduction_offset_eV": 0.27, "work_of_separation_J_per_m2": 1.06, "shortest_distance_across_A": 2.55, "interface_dipole_eV": 0.25, "alignment": "staggered (type II), with the lower conduction edge in Pb₂ZrTiO₆ and the higher valence edge in Sr₃As₄"}, "standard_errors": {}, "definitions": {"valence_offset_eV": "The film's valence edge less the substrate's.", "conduction_offset_eV": "The film's conduction edge less the substrate's.", "work_of_separation_J_per_m2": "The energy to part the interface into two relaxed slabs, with the film still strained.", "shortest_distance_across_A": "The shortest distance between an atom of the substrate and one of the film.", "interface_dipole_eV": "How far joining raises the film's levels against the substrate's, from where a common vacuum level puts them."}, "search": ["the learned potential PET-MAD, with D3's dispersion, relaxed 32 placings of 2 pairs of endings, and has a work of separation of 1.11 J/m² for this one", "Pb₂ZrTiO₆ ends, before relaxing and in one cell of its face, in ZrTiO₄, Pb₂O₂ at 2.0 Å", "Sr₃As₄ ends, before relaxing and in one cell of its face, in As, Sr₂ at 0.9 Å, As₃ at 1.8 Å, Sr₂ at 2.8 Å (the cut goes through a plane of As₂, and leaves it partly filled, with As)", "Pb₂ZrTiO₆'s indices are on its ordered cell's axes, and its (110) is the (100) face of its parent perovskite"], "other_endings": ["in the same DFT with Pb₂ZrTiO₆ ending in Pb₂O₂, ZrTiO₄ at 2.1 Å, which ranks 0.41 J/m² behind: valence offset +1.65 eV, conduction offset −0.34 eV, dipole +0.06 eV and work of separation 0.67 J/m², with a bare ionisation energy of 5.60 eV for Pb₂ZrTiO₆ and Sr–O nearest across (its joined cell's furthest atom, of O, moved 0.56 Å)"], "bonding": "shortest distance across 2.55 Å (Sr–O, the film's atom first); contacts within 1.17 times their covalent radii and 0.7 Å of both atoms' shortest: Sr–O 9.0 per nm² at 2.55–2.85 Å, As–Zr 3.0 per nm² at 2.58–3.03 Å", "structure": {"cell_A": [[5.772, 0.0, 0.0], [-0.354, 11.539, 0.0], [0.0, 0.0, 56.0]], "symbols": "O Pb Pb O Zr Ti O O O O O Pb Pb O Zr Ti O O O O O Pb Pb O Zr Ti O O O O O Pb Pb O Zr Ti O O O O O Pb Pb O Zr Ti O O O O O Pb Pb O Zr Ti O O O O O Pb Pb O Zr Ti O O O O O Pb Pb O Zr Ti O O O O O Pb Pb O Zr Ti O O O O O Pb Pb O Zr Ti O O O O As Sr Sr As As As Sr Sr As As As Sr Sr As As Sr Sr As As As Sr Sr As As As Sr Sr As As Sr Sr As As As Sr Sr As As As Sr Sr As As Sr Sr As As As Sr Sr As As As Sr Sr As", "substrate_atoms": 100, "positions_from_the_learned_potential_A": [[4.8, 1.56, 6.69], [4.1, 3.86, 6.79], [1.29, 1.42, 6.72], [1.71, 3.7, 6.82], [4.5, 1.13, 8.69], [1.47, 4.09, 8.64], [3.43, 2.86, 8.74], [-0.03, 5.16, 8.58], [2.82, 5.53, 8.61], [0.63, 2.26, 8.79], [1.75, 3.92, 10.66], [1.43, 1.33, 10.8], [4.19, 4.09, 10.75], [4.72, 1.11, 10.78], [1.51, 4.14, 12.73], [4.49, 1.24, 12.73], [0.11, 5.5, 12.73], [3.18, 2.52, 12.73], [0.28, 2.45, 12.73], [3.16, 5.42, 12.73], [4.69, 1.05, 14.68], [4.25, 4.28, 14.74], [1.45, 1.39, 14.74], [1.72, 3.93, 14.8], [4.48, 1.25, 16.75], [1.52, 4.12, 16.75], [3.08, 2.61, 16.75], [0.2, 5.4, 16.75], [3.07, 5.33, 16.75], [0.36, 2.53, 16.75], [1.72, 3.93, 18.7], [1.45, 1.39, 18.76], [4.25, 4.28, 18.76], [4.69, 1.05, 18.82], [1.53, 4.08, 20.76], [4.43, 1.29, 20.75], [0.13, 5.51, 20.92], [3.15, 2.55, 20.73], [0.23, 2.47, 20.8], [3.14, 5.46, 20.73], [4.56, 1.03, 22.73], [4.27, 4.34, 22.9], [1.24, 1.28, 22.96], [1.8, 4.14, 22.83], [4.21, 1.31, 24.76], [1.39, 4.18, 24.63], [2.85, 2.69, 25.01], [0.15, 5.52, 24.61], [3.04, 5.37, 24.97], [0.11, 2.77, 24.42], [4.62, 7.33, 6.69], [3.92, 9.63, 6.79], [1.12, 7.19, 6.72], [1.54, 9.47, 6.82], [4.32, 6.9, 8.69], [1.3, 9.86, 8.64], [3.26, 8.63, 8.74], [-0.21, 10.93, 8.58], [2.64, 11.3, 8.61], [0.45, 8.03, 8.79], [1.57, 9.69, 10.66], [1.26, 7.1, 10.8], [4.01, 9.86, 10.75], [4.54, 6.88, 10.78], [1.33, 9.91, 12.73], [4.32, 7.01, 12.73], [-0.07, 11.27, 12.73], [3.0, 8.28, 12.73], [0.1, 8.22, 12.73], [2.98, 11.19, 12.73], [4.51, 6.82, 14.68], [4.07, 10.05, 14.74], [1.27, 7.16, 14.74], [1.54, 9.7, 14.8], [4.31, 7.02, 16.75], [1.34, 9.89, 16.75], [2.9, 8.38, 16.75], [0.03, 11.17, 16.75], [2.9, 11.1, 16.75], [0.18, 8.3, 16.75], [1.54, 9.7, 18.7], [1.27, 7.16, 18.76], [4.07, 10.05, 18.76], [4.51, 6.82, 18.82], [1.39, 9.87, 20.74], [4.26, 7.02, 20.74], [-0.06, 11.2, 20.93], [2.99, 8.29, 20.68], [0.09, 8.21, 20.8], [2.98, 11.2, 20.72], [4.39, 6.96, 22.81], [4.32, 10.12, 22.69], [1.17, 6.94, 22.65], [1.66, 9.56, 22.82], [4.29, 7.02, 24.86], [1.44, 9.76, 24.59], [2.94, 8.45, 25.24], [0.07, 11.08, 24.51], [2.84, 11.1, 24.99], [0.1, 8.49, 25.02], [2.14, 4.74, 49.31], [0.95, 2.04, 48.47], [2.17, 7.57, 48.31], [2.03, 10.68, 47.75], [3.8, 1.14, 47.56], [0.53, 5.07, 47.52], [4.9, 10.24, 46.37], [3.56, 4.26, 46.57], [0.69, 3.42, 45.54], [3.68, 7.5, 45.68], [1.98, 9.3, 45.58], [2.46, 0.86, 44.64], [0.78, 6.53, 44.58], [2.33, 3.9, 43.74], [5.33, 0.07, 43.57], [3.63, 8.86, 42.73], [5.24, 3.07, 42.64], [4.99, 6.13, 41.77], [0.77, 8.01, 41.71], [3.72, 0.4, 41.72], [2.15, 5.39, 40.74], [0.53, 11.15, 40.75], [3.41, 10.27, 39.76], [0.89, 2.76, 39.76], [5.03, 4.59, 39.72], [5.12, 7.68, 38.83], [3.81, 1.85, 38.77], [5.01, 10.72, 37.93], [2.23, 6.89, 37.75], [0.89, 4.14, 36.91], [2.15, 9.89, 36.82], [2.25, 1.42, 35.96], [3.81, 3.29, 35.9], [0.63, 7.22, 35.91], [5.18, 0.67, 34.93], [3.56, 6.43, 34.94], [0.67, 5.55, 33.95], [3.57, 9.58, 33.95], [1.93, 11.42, 33.91], [2.38, 2.96, 33.02], [0.71, 8.68, 32.96], [2.27, 6.01, 32.11], [5.26, 2.24, 32.17], [3.63, 10.93, 31.1], [5.19, 5.22, 30.94], [4.92, 8.27, 29.86], [0.8, 10.04, 29.95], [3.72, 2.58, 30.29], [2.08, 7.34, 29.1], [0.92, 1.69, 29.55], [3.66, 0.99, 28.4], [0.79, 4.74, 28.0], [4.99, 6.66, 27.88], [4.47, 9.91, 26.62], [3.73, 3.94, 27.04], [5.57, 1.34, 26.99]], "relaxed_positions_A": [[4.8, 1.56, 6.69], [4.1, 3.86, 6.79], [1.29, 1.42, 6.72], [1.71, 3.7, 6.82], [4.5, 1.13, 8.69], [1.47, 4.09, 8.64], [3.43, 2.86, 8.74], [-0.03, 5.16, 8.58], [2.82, 5.53, 8.61], [0.63, 2.26, 8.79], [1.75, 3.92, 10.66], [1.43, 1.33, 10.8], [4.19, 4.09, 10.75], [4.72, 1.11, 10.78], [1.51, 4.14, 12.73], [4.49, 1.24, 12.73], [0.11, 5.5, 12.73], [3.18, 2.52, 12.73], [0.28, 2.45, 12.73], [3.16, 5.42, 12.73], [4.69, 1.05, 14.68], [4.25, 4.28, 14.74], [1.45, 1.39, 14.74], [1.72, 3.93, 14.8], [4.48, 1.25, 16.75], [1.52, 4.12, 16.75], [3.08, 2.61, 16.75], [0.2, 5.4, 16.75], [3.07, 5.33, 16.75], [0.36, 2.53, 16.75], [1.72, 3.93, 18.7], [1.45, 1.39, 18.76], [4.25, 4.28, 18.76], [4.69, 1.05, 18.82], [1.52, 4.09, 20.77], [4.44, 1.28, 20.77], [0.14, 5.53, 20.89], [3.15, 2.54, 20.71], [0.23, 2.47, 20.76], [3.14, 5.45, 20.7], [4.58, 1.06, 22.72], [4.24, 4.34, 22.95], [1.24, 1.28, 22.97], [1.79, 4.17, 22.83], [4.18, 1.32, 24.76], [1.35, 4.18, 24.67], [2.81, 2.69, 25.0], [0.15, 5.55, 24.57], [3.07, 5.36, 24.93], [0.08, 2.8, 24.41], [4.62, 7.33, 6.69], [3.92, 9.63, 6.79], [1.12, 7.19, 6.72], [1.54, 9.47, 6.82], [4.32, 6.9, 8.69], [1.3, 9.86, 8.64], [3.26, 8.63, 8.74], [-0.21, 10.93, 8.58], [2.64, 11.3, 8.61], [0.45, 8.03, 8.79], [1.57, 9.69, 10.66], [1.26, 7.1, 10.8], [4.01, 9.86, 10.75], [4.54, 6.88, 10.78], [1.33, 9.91, 12.73], [4.32, 7.01, 12.73], [-0.07, 11.27, 12.73], [3.0, 8.28, 12.73], [0.1, 8.22, 12.73], [2.98, 11.19, 12.73], [4.51, 6.82, 14.68], [4.07, 10.05, 14.74], [1.27, 7.16, 14.74], [1.54, 9.7, 14.8], [4.31, 7.02, 16.75], [1.34, 9.89, 16.75], [2.9, 8.38, 16.75], [0.03, 11.17, 16.75], [2.9, 11.1, 16.75], [0.18, 8.3, 16.75], [1.54, 9.7, 18.7], [1.27, 7.16, 18.76], [4.07, 10.05, 18.76], [4.51, 6.82, 18.82], [1.39, 9.87, 20.75], [4.27, 7.02, 20.76], [-0.05, 11.22, 20.94], [2.99, 8.28, 20.65], [0.08, 8.23, 20.76], [2.99, 11.19, 20.7], [4.38, 6.97, 22.79], [4.33, 10.11, 22.75], [1.17, 6.9, 22.69], [1.68, 9.53, 22.81], [4.27, 7.03, 24.87], [1.45, 9.75, 24.58], [2.92, 8.45, 25.27], [0.1, 11.09, 24.46], [2.86, 11.08, 24.93], [0.07, 8.51, 24.98], [2.12, 4.72, 49.25], [0.94, 2.02, 48.42], [2.15, 7.55, 48.25], [2.02, 10.66, 47.69], [3.79, 1.12, 47.51], [0.52, 5.04, 47.46], [4.89, 10.22, 46.32], [3.55, 4.24, 46.52], [0.68, 3.4, 45.49], [3.67, 7.48, 45.63], [1.97, 9.28, 45.53], [2.44, 0.84, 44.59], [0.77, 6.5, 44.53], [2.32, 3.88, 43.69], [5.32, 0.04, 43.52], [3.62, 8.83, 42.68], [5.23, 3.04, 42.59], [4.98, 6.11, 41.72], [0.76, 7.98, 41.66], [3.71, 0.38, 41.67], [2.14, 5.37, 40.69], [0.51, 11.12, 40.7], [3.4, 10.25, 39.71], [0.88, 2.73, 39.71], [5.01, 4.57, 39.67], [5.1, 7.65, 38.78], [3.79, 1.83, 38.72], [4.99, 10.7, 37.88], [2.22, 6.87, 37.7], [0.88, 4.12, 36.86], [2.13, 9.87, 36.77], [2.23, 1.39, 35.91], [3.79, 3.27, 35.85], [0.62, 7.2, 35.86], [5.17, 0.65, 34.87], [3.55, 6.41, 34.89], [0.66, 5.53, 33.9], [3.56, 9.56, 33.9], [1.92, 11.39, 33.86], [2.36, 2.94, 32.97], [0.7, 8.66, 32.9], [2.25, 5.98, 32.06], [5.23, 2.21, 32.1], [3.6, 10.91, 31.06], [5.19, 5.17, 30.9], [4.9, 8.19, 29.83], [0.74, 10.0, 29.85], [3.69, 2.56, 30.2], [2.05, 7.31, 29.04], [0.88, 1.64, 29.51], [3.62, 0.92, 28.34], [0.77, 4.73, 27.84], [4.96, 6.64, 27.79], [4.51, 9.9, 26.66], [3.69, 3.89, 27.07], [5.55, 1.32, 26.94]], "largest_force_eV_per_A": 0.076}, "notes_on_the_results": {"warnings": ["Sr₃As₄'s bare levels, and so the dipole, are those of its partly filled plane, and may be far from a real surface's. So may the line-up, where the crystals hardly bond.", "The comparison with measurements had no search of the whole zone, and took every spin–orbit shift from r²SCAN, so it doesn't test how the edges of Pb₂ZrTiO₆ are found here."]}, "run_times": ["structure search with the learned potential PET-MAD and D3 (156 atoms): 576 s on 16 vCPUs (AMD EPYC).", "r²SCAN+rVV10 potentials and edges of a bulk crystal in our DFT code, 2 runs (10 to 14 atoms): 7 to 22 s each on 16 vCPUs (AMD EPYC).", "HSE06 band edges of a bulk crystal in our DFT code, 2 runs (10 to 14 atoms): 25 to 39 s each on 16 vCPUs (AMD EPYC, Intel Xeon).", "r²SCAN+rVV10 relaxation of a slab in our DFT code, 5 runs (56 to 156 atoms): 97 to 828 s each on 16 vCPUs (AMD EPYC, Intel Xeon).", "r²SCAN+rVV10 single point of a slab in our DFT code, 5 runs (56 to 156 atoms): 45 to 225 s each on 16 vCPUs (AMD EPYC, Intel Xeon).", "HSE06 band edges of Pb₂ZrTiO₆, at listed points and over the zone, in our DFT code (10 atoms): 21 s on 16 vCPUs (AMD EPYC).", "HSE06 band edges of Pb₂ZrTiO₆ over the zone, without and with spin–orbit coupling, each started from r²SCAN, in our DFT code (10 atoms): 351 s on 16 vCPUs (Intel Xeon).", "HSE06 band edges of Sr₃As₄, at listed points and over the zone, in our DFT code (14 atoms): 26 s on 16 vCPUs (AMD EPYC)."]}